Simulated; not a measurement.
{"property": "how strain changes a point defect's energies", "host": "4H-SiC", "formula": "SiC", "defect": "an interstitial Si", "symbol": "Si_i", "method": "Plane-wave PAW DFT, in a supercell of 160 sites with one k-point away from Γ, Gaussian smearing of 0.01 eV and no symmetry, at 0 K and without vibrations, dispersion or spin–orbit coupling. Each charge starts from its own lowest site, structure and spin, which a search of many sites, rebonded shapes and random moves had found in r²SCAN and HSE06, without strain. HSE06 relaxed the atoms to 0.005 eV/Å without strain, and to 0.01 at each strain of the series. DD-r²SCAN and r²SCAN each moved the atoms again, without strain. Each method has its own lattice and elastic constants, and its cutoff's middle is 390 eV in HSE06, 450 eV in DD-r²SCAN and 450 eV in r²SCAN. DD-r²SCAN is a dielectric-dependent global hybrid on r²SCAN, whose 15.1% of exact exchange is the inverse of r²SCAN's optical permittivity. G₀W₀ gives only the slope of the host's gap, on r²SCAN's orbitals and lattice and among 6×6×2 k-points. Each relaxed cell was searched for lower electronic states. A strained one starts from the unstrained structure and magnetic order, so another form may come lower under strain. Dipoles come from the stress less the perfect supercell's, averaged over the defect's own symmetry. Charged formation energies have Kumagai and Oba's correction, with r²SCAN's static permittivity and its slope in the strain. Their dipoles take the band edge's own slope, in place of the program's estimated offset.", "known_error": "Against measurements, and as a share of their mean size, HSE06 missed the volumes of 12 dopants in Si, Ge, GaAs and diamond by 20% on average, the pressure shifts of 16 levels in Si, Ge, GaAs and InP by 19%, and the traceless dipoles of 6 defects in Si and diamond by 26%, with every clear sign right. Most of those levels' shifts are largely the band's own. No other host was checked, and so no oxide or nitride.", "definitions": "Strain and stress are positive in tension. The conventional cell's a lies along x and its b in the plane of x and y, and tensors are listed as xx, yy, zz, yz, xz and xy. The elastic dipole is minus the formation energy's slope in the strain, with the atoms' chemical potentials fixed. The relaxation volume is that energy's slope in the pressure, where 1 Å³ is 6.24 meV/GPa. It's the crystal's change of volume at a fixed number of sites. An atom's listed neighbours are only its nearest, and may leave out bonds that are over about a tenth longer. A charged defect's values depend on where its electrons go, and have the Fermi level tied to the valence band's top unless they name the conduction band. Where a strain splits either edge, dipoles and slopes take its mean, while the series takes the highest valence state and the lowest conduction one. Under biaxial strain the crystal is a film on the named plane with a free face, and under uniaxial stress a bar along the named direction with free sides, both by linear elasticity. Slopes are for the printed orientation under each equivalent plane or direction. The series takes at each sign the one that lowers the energy most, as if the defect could turn. Each charge is oriented and turned by itself, so the difference of two charges' printed slopes needn't be a level's. The values hold only for the printed form and its copies under the host's symmetry. Any form on an unlike site or along an unlike bond (basal instead of along c, or the reverse) wasn't strained, though it can lie close in energy and have slopes of the other sign.", "notes": ["By the search it can also take the charge +4, at which it wasn't strained."], "host_crystal": {"space_group": "P6_3mc", "a_b_c_Å": {"HSE06": [3.073, 3.073, 10.056], "DD-r²SCAN": [3.069, 3.069, 10.048], "r²SCAN": [3.078, 3.078, 10.077]}, "volume_per_atom_Å3": {"HSE06": 10.28, "DD-r²SCAN": 10.25, "r²SCAN": 10.33}, "bulk_modulus_GPa": {"HSE06": 233, "DD-r²SCAN": 235, "r²SCAN": 227}, "elastic_constants_in_HSE06_GPa": {"C11": 528, "C12": 115, "C13": 58, "C33": 577, "C44": 171, "C66": 207}, "band_gap_eV": {"HSE06": 3.15, "DD-r²SCAN": 3.51, "r²SCAN": 2.61}, "gap_under_pressure_meV_per_GPa": {"HSE06": 2.4, "DD-r²SCAN": 3.0, "r²SCAN": 2.2, "G₀W₀": 4.4}, "dipole_to_add_per_unit_charge_for_the_conduction_band_in_HSE06_eV": [-2.6, -2.6, 6.7, 0.0, 0.0, 0.0]}, "states": [{"charge": 2, "net_spin_μB": 0, "structure_in_HSE06": {"point_group_within_0.1_Å": "3m", "in_words": "One Si lies between the sites, with 3 C at 1.85 Å and 6 Si at 2.31 to 2.36 Å.", "nearest_atoms_Å": ["Si 0.00 0.00 0.00", "C -1.52 0.88 0.59", "C 0.00 -1.75 0.59", "C 1.52 0.88 0.60", "Si -1.55 0.90 -1.45", "Si 1.55 0.90 -1.45", "Si 0.00 -1.79 -1.45", "Si -1.69 -0.97 1.32", "Si 1.69 -0.97 1.33", "Si 0.00 1.95 1.33"]}, "Bader_charges_and_volumes_in_HSE06": "Si +1.69 e and 6.5 Å³; the perfect host's C -2.86 e and 16.3 Å³; the perfect host's Si +2.86 e and 4.3 Å³", "elastic_dipole_eV": {"HSE06": [16.1, 16.1, 17.6, 0.0, 0.0, 0.0], "DD-r²SCAN": [16.0, 16.0, 18.3, 0.0, 0.0, 0.0], "r²SCAN": [16.2, 16.2, 18.0, 0.0, 0.0, 0.0]}, "relaxation_volume_Å3": {"HSE06": 11.4, "DD-r²SCAN": 11.4, "r²SCAN": 11.9}, "relaxation_volume_with_the_Fermi_level_at_the_conduction_band_Å3": {"HSE06": 12.2, "DD-r²SCAN": 12.4, "r²SCAN": 12.6}, "slopes_of_the_formation_energy": {"meV_per_%_of_biaxial_strain": {"(0 0 1)": {"HSE06": -287, "DD-r²SCAN": -287, "r²SCAN": -293}}, "meV_per_%_of_strain_under_uniaxial_stress": {"[1 0 0], [1 1 0], [0 1 0]": {"HSE06": -114, "DD-r²SCAN": -114, "r²SCAN": -117}}}}, {"charge": 0, "net_spin_μB": 0, "structure_in_HSE06": {"point_group_within_0.1_Å": "m", "in_words": "One Si lies between the sites, with 1 C at 1.77 Å, 2 C at 1.96 to 1.97 Å, 1 Si at 2.15 Å and 3 Si at 2.31 to 2.40 Å. One Si lies between the sites, with 1 C at 1.77 Å, 2 C at 2.03 Å, 1 Si at 2.15 Å and 2 Si at 2.33 Å. A site of Si, which in the perfect crystal has 4 neighbours at a mean 1.89 Å, is empty, with 2 C at 1.89 to 1.90 Å and 2 C at 2.12 Å from its middle.", "nearest_atoms_Å": ["Si 0.00 0.52 -0.91", "Si 0.00 -0.79 0.79", "C 0.00 0.22 2.24", "C 0.00 2.27 -0.62", "C 1.55 -0.62 -0.51", "C -1.55 -0.63 -0.51", "Si 0.00 2.15 -2.55", "Si 1.50 -2.44 0.14", "Si -1.50 -2.45 0.14", "Si 1.48 -0.57 -2.45", "Si -1.48 -0.58 -2.45"]}, "elastic_dipole_eV": {"HSE06": [9.1, 22.3, 34.0, -8.4, 0.0, 0.0], "DD-r²SCAN": [8.8, 22.5, 35.0, -8.9, 0.0, 0.0], "r²SCAN": [8.8, 22.0, 34.3, -8.6, 0.0, 0.0]}, "relaxation_volume_Å3": {"HSE06": 15.1, "DD-r²SCAN": 15.1, "r²SCAN": 15.4}, "slopes_of_the_formation_energy": {"meV_per_%_of_biaxial_strain": {"(0 0 1)": {"HSE06": -247, "DD-r²SCAN": -250, "r²SCAN": -247}}, "meV_per_%_of_strain_under_uniaxial_stress": {"[1 0 0]": {"HSE06": -18, "DD-r²SCAN": -17, "r²SCAN": -20}, "[1 1 0], [0 1 0]": {"HSE06": -138, "DD-r²SCAN": -141, "r²SCAN": -139}}}}, {"charge": -2, "net_spin_μB": 0, "structure_in_HSE06": {"point_group_within_0.1_Å": "1", "in_words": "One Si lies between the sites, with 2 C at 1.82 to 1.87 Å, 1 Si at 2.03 Å and 2 Si at 2.35 to 2.39 Å. One Si lies between the sites, with 2 C at 1.83 to 1.89 Å, 1 Si at 2.03 Å and 2 Si at 2.35 to 2.39 Å. A site of Si, which in the perfect crystal has 4 neighbours at a mean 1.88 Å, is empty, with 4 C at 2.21 to 2.27 Å from its middle. The host's other largest moves are C by 0.42 Å, C by 0.40 Å, C by 0.34 Å and C by 0.34 Å.", "nearest_atoms_Å": ["Si 0.61 0.71 0.41", "Si -0.75 -0.63 -0.29", "C 0.07 -2.15 -0.89", "C 1.98 0.97 -0.77", "C 0.32 0.00 2.12", "C -1.75 0.84 -0.95", "Si 1.73 2.70 -0.11", "Si -1.46 -2.86 -0.11", "Si -3.08 -0.10 -0.12", "Si 0.17 1.78 2.50"]}, "Bader_charges_and_volumes_in_HSE06": "Si +1.65 e and 7.7 Å³; Si +1.64 e and 7.6 Å³", "elastic_dipole_eV": {"HSE06": [33.4, 26.2, 32.5, 5.2, 6.1, 12.1], "DD-r²SCAN": [34.0, 26.4, 33.4, 5.3, 6.4, 12.1], "r²SCAN": [32.7, 25.3, 32.6, 5.1, 6.3, 11.6]}, "relaxation_volume_Å3": {"HSE06": 21.2, "DD-r²SCAN": 21.3, "r²SCAN": 21.4}, "relaxation_volume_with_the_Fermi_level_at_the_conduction_band_Å3": {"HSE06": 20.4, "DD-r²SCAN": 20.4, "r²SCAN": 20.6}, "slopes_of_the_formation_energy": {"meV_per_%_of_biaxial_strain": {"(0 0 1)": {"HSE06": -531, "DD-r²SCAN": -543, "r²SCAN": -523}}, "meV_per_%_of_strain_under_uniaxial_stress": {"[1 0 0]": {"HSE06": -254, "DD-r²SCAN": -262, "r²SCAN": -253}, "[1 1 0]": {"HSE06": -314, "DD-r²SCAN": -320, "r²SCAN": -308}, "[0 1 0]": {"HSE06": -62, "DD-r²SCAN": -68, "r²SCAN": -66}}}}], "levels": [{"transition": "(+2/0)", "above_the_valence_band_eV": {"HSE06": 2.33, "DD-r²SCAN": 2.49, "r²SCAN": 1.91}, "growth_of_its_distance_from_the_valence_band_meV_per_GPa": {"HSE06": 11, "DD-r²SCAN": 12, "r²SCAN": 11}, "growth_of_its_distance_from_the_conduction_band_meV_per_GPa": {"HSE06": -9, "DD-r²SCAN": -9, "r²SCAN": -9}}, {"transition": "(0/-2)", "notes": ["In HSE06 and r²SCAN it lies outside the gap."], "above_the_valence_band_eV": {"HSE06": 3.16, "DD-r²SCAN": 3.29, "r²SCAN": 2.72}, "growth_of_its_distance_from_the_valence_band_meV_per_GPa": {"HSE06": 19, "DD-r²SCAN": 19, "r²SCAN": 19}, "growth_of_its_distance_from_the_conduction_band_meV_per_GPa": {"HSE06": -17, "DD-r²SCAN": -16, "r²SCAN": -16}}], "agreement_of_the_methods": "Each of the defect's volumes and slopes has 3 methods. Of the 18 that aren't close to zero, they agree on every sign, and their range is a median 3% of the largest size. They agree on the order of the charges' volumes.", "series_in_HSE06": {"hydrostatic_pressure": {"volume_change_%": [-1.5, 0.0, 1.5], "pressure_GPa": [3.6, 0.0, -3.38], "band_gap_eV": [3.154, 3.146, 3.137], "charge_+2": {"change_in_formation_energy_meV": [253, 0, -246], "the_same_at_the_conduction_band_meV": [269, 0, -263], "mean_distance_from_Si_to_its_3_nearest_C_Å": [1.845, 1.852, 1.86]}, "charge_0": {"change_in_formation_energy_meV": [333, 0, -324], "mean_distance_from_Si_to_its_3_nearest_C_Å": [1.89, 1.9, 1.91], "mean_distance_from_Si_to_its_1_nearest_C_Å": [1.762, 1.769, 1.775]}, "charge_-2": {"change_in_formation_energy_meV": [466, 0, -456], "mean_distance_from_Si_to_its_2_nearest_C_Å": [1.848, 1.855, 1.863]}, "(+2/0)_above_the_valence_band_eV": [2.372, 2.332, 2.293], "(0/-2)_above_the_valence_band_eV": [3.223, 3.156, 3.091], "notes": ["At -1.5% and 0, (0/-2) lies in the conduction band, so the charge -2 isn't stable in the gap there, though the supercell holds it."]}, "biaxial_strain_on_(0 0 1)": {"strain_%": [-2.0, -1.0, 0.0, 1.0, 2.0], "stress_GPa": [-13.71, -6.58, 0.0, 6.06, 11.62], "volume_change_per_unit_strain": 1.8, "band_gap_eV": [2.986, 3.073, 3.146, 3.145, 3.042], "rise_of_the_valence_top_beyond_its_mean_slope_meV": [14, 3, 0, 62, 158], "charge_+2": {"change_in_formation_energy_meV": [596, 293, 0, -165, -268], "the_same_at_the_conduction_band_meV": [277, 147, 0, -167, -476], "mean_distance_from_Si_to_its_3_nearest_C_Å": [1.825, 1.839, 1.852, 1.866, 1.88]}, "charge_0": {"change_in_formation_energy_meV": [480, 243, 0, -250, -505], "mean_distance_from_Si_to_its_3_nearest_C_Å": [1.863, 1.881, 1.9, 1.92, 1.94], "mean_distance_from_Si_to_its_1_nearest_C_Å": [1.754, 1.762, 1.769, 1.776, 1.783]}, "charge_-2": {"change_in_formation_energy_meV": [989, 514, 0, -663, -1405], "mean_distance_from_Si_to_its_2_nearest_C_Å": [1.833, 1.845, 1.855, 1.866, 1.876]}, "(+2/0)_above_the_valence_band_eV": [2.274, 2.307, 2.332, 2.29, 2.213], "(0/-2)_above_the_valence_band_eV": [3.411, 3.292, 3.156, 2.95, 2.707], "notes": ["At -2%, -1% and 0, (0/-2) lies in the conduction band, so the charge -2 isn't stable in the gap there, though the supercell holds it."]}, "uniaxial_stress_along_[1 0 0]_unless_another_is_named": {"strain_%": [-1.0, 0.0, 1.0], "stress_GPa": [-5.12, 0.0, 4.87], "volume_change_per_unit_strain": 0.71, "band_gap_eV": [3.04, 3.146, 3.068], "rise_of_the_valence_top_beyond_its_mean_slope_meV": [55, 0, 50], "charge_+2": {"change_in_formation_energy_meV": [220, 0, -17], "the_same_at_the_conduction_band_meV": [8, 0, -172], "mean_distance_from_Si_to_its_3_nearest_C_Å": [1.847, 1.852, 1.858]}, "charge_0": {"direction": ["[1 0 0]", null, "[1 1 0]"], "change_in_formation_energy_meV": [14, 0, -136], "mean_distance_from_Si_to_its_3_nearest_C_Å": [1.894, 1.9, 1.909], "mean_distance_from_Si_to_its_1_nearest_C_Å": [1.768, 1.769, 1.773]}, "charge_-2": {"direction": ["[0 1 0]", null, "[1 1 0]"], "change_in_formation_energy_meV": [-54, 0, -419], "mean_distance_from_Si_to_its_2_nearest_C_Å": [1.849, 1.855, 1.859]}, "(+2/0)_above_the_valence_band_eV": [2.229, 2.332, 2.272], "(0/-2)_above_the_valence_band_eV": [3.122, 3.156, 3.015], "notes": ["At -1% and 0, (0/-2) lies in the conduction band, so the charge -2 isn't stable in the gap there, though the supercell holds it."]}}, "run_times": ["HSE06 relaxation and search for lower states of the perfect supercell, in the DFT code (160 atoms): 23 s on one H100.", "HSE06 relaxation and search for lower states, in the DFT code, 3 runs (161 atoms): 24 to 25 s each on one H200.", "HSE06 relaxations and searches for lower states under strain of the perfect supercell, in the DFT code, 5 runs (160 atoms): 32 to 58 s each on one H200.", "HSE06 relaxations and searches for lower states under strain, in the DFT code, 3 runs (161 atoms): 98 to 108 s each on one H200.", "DD-r²SCAN relaxation and search for lower states of the perfect supercell, in the DFT code (160 atoms): 25 s on one H200.", "DD-r²SCAN relaxation and search for lower states, in the DFT code (161 atoms): 26 s on one H200.", "DD-r²SCAN relaxation and search for lower states, in the DFT code, 2 runs (161 atoms): 24 to 33 s each on one H100.", "r²SCAN relaxation and search for lower states of the perfect supercell, in the DFT code (160 atoms): 68 s on 8 vCPUs (AMD EPYC).", "r²SCAN relaxation and search for lower states, in the DFT code, 3 runs (161 atoms): 93 to 98 s each on 8 vCPUs (AMD EPYC)."]}